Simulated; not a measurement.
{"property": "how strain changes a point defect's energies", "host": "monoclinic HfO2", "formula": "HfO2", "defect": "Ta on a site of Hf paired with an interstitial H", "symbol": "Ta_Hf–H_i", "method": "Plane-wave PAW DFT, in a supercell of 144 sites with one k-point away from Γ, Gaussian smearing of 0.01 eV and no symmetry, at 0 K and without vibrations, dispersion or spin–orbit coupling. Each charge starts from its own lowest site, structure and spin, which a search of many sites, rebonded shapes and random moves had found in r²SCAN and HSE06, without strain and with an older build. HSE06 relaxed the atoms to 0.005 eV/Å without strain, and to 0.01 at each strain of the series. DD-r²SCAN and r²SCAN each moved the atoms again, without strain. Each method has its own lattice and elastic constants, and its cutoff's middle is 510 eV in HSE06, 570 eV in DD-r²SCAN and 570 eV in r²SCAN. DD-r²SCAN is a dielectric-dependent global hybrid on r²SCAN, whose 22.0% of exact exchange is the inverse of r²SCAN's optical permittivity. Each relaxed cell was searched for lower electronic states, with an open shell's net spin held. A strained one starts from the unstrained structure and magnetic order, so another form may come lower under strain. Dipoles come from the stress less the perfect supercell's, averaged over the defect's own symmetry. Charged formation energies have Kumagai and Oba's correction, with r²SCAN's static permittivity and its slope in the strain. Their dipoles take the band edge's own slope, in place of the program's estimated offset.", "known_error": "Against measurements, and as a share of their mean size, HSE06 missed the volumes of 12 dopants in Si, Ge, GaAs and diamond by 20% on average, the pressure shifts of 16 levels in Si, Ge, GaAs and InP by 19%, and the traceless dipoles of 6 defects in Si and diamond by 26%, with every clear sign right. Most of those levels' shifts are largely the band's own. No other host was checked, and so no oxide or nitride.", "definitions": "Strain and stress are positive in tension. The conventional cell's a lies along x and its b in the plane of x and y, and tensors are listed as xx, yy, zz, yz, xz and xy. The elastic dipole is minus the formation energy's slope in the strain, with the atoms' chemical potentials fixed. The relaxation volume is that energy's slope in the pressure, where 1 Å³ is 6.24 meV/GPa. It's the crystal's change of volume at a fixed number of sites. An atom's listed neighbours are only its nearest, and may leave out bonds that are over about a tenth longer. A charged defect's values depend on where its electrons go, and have the Fermi level tied to the valence band's top unless they name the conduction band. Where a strain splits either edge, dipoles and slopes take its mean, while the series takes the highest valence state and the lowest conduction one. Under biaxial strain the crystal is a film on the named plane with a free face, and under uniaxial stress a bar along the named direction with free sides, both by linear elasticity. The values hold only for the printed form and its copies under the host's symmetry. Any form on an unlike site or along an unlike bond wasn't strained, though it can lie close in energy and have slopes of the other sign.", "notes": ["At the charge +2: In the search this pair lay above its separated parts at every Fermi level, so it isn't bound, and would last only while they can't move.", "By the search it can also take the charge -2, at which it wasn't strained.", "All the methods share a supercell and k-point that needn't have the host's symmetry. Where an unpaired electron has nearly equal orbitals to choose from, that can pick one or turn the dipole."], "host_crystal": {"space_group": "P2_1/c", "a_b_c_Å": {"HSE06": [5.127, 5.174, 5.302], "DD-r²SCAN": [5.102, 5.164, 5.274], "r²SCAN": [5.113, 5.182, 5.295]}, "β_in_HSE06_degrees": 99.6, "volume_per_atom_Å3": {"HSE06": 11.56, "DD-r²SCAN": 11.42, "r²SCAN": 11.53}, "bulk_modulus_GPa": {"HSE06": 209, "DD-r²SCAN": 202, "r²SCAN": 195}, "elastic_constants_in_HSE06_GPa": {"C11": 358, "C12": 180, "C13": 107, "C15": 45, "C22": 421, "C23": 174, "C25": -9, "C33": 305, "C35": 2, "C44": 97, "C46": -11, "C55": 101, "C66": 141}, "band_gap_eV": {"HSE06": 5.72, "DD-r²SCAN": 6.59, "r²SCAN": 4.59}, "gap_under_pressure_meV_per_GPa": {"HSE06": 0.4, "DD-r²SCAN": 7.8, "r²SCAN": 5.4}, "dipole_to_add_per_unit_charge_for_the_conduction_band_in_HSE06_eV": [0.9, 1.7, -2.1, 0.0, -2.7, 0.0]}, "states": [{"charge": 2, "net_spin_μB": 0, "structure_in_HSE06": {"point_group_within_0.1_Å": "1", "in_words": "One H lies between the sites, with 1 O at 0.97 Å. One Ta has 7 O at 1.94 to 2.21 Å, and lies on a site of Hf, which in the perfect crystal has 7 neighbours at a mean 2.15 Å.", "nearest_atoms_Å": ["H 0.59 0.15 -1.35", "Ta -0.60 -0.13 1.37", "O 0.96 -0.61 -1.83", "O 0.54 -1.54 0.67", "O 1.03 0.95 1.62", "O -1.19 1.28 0.00", "O 0.11 -0.74 3.19", "O -2.12 -1.19 2.28", "O -1.65 1.39 2.54", "O -1.71 -1.13 -0.25"]}, "Bader_charges_and_volumes_in_HSE06": "H +0.60 e and 1.6 Å³; Ta +3.11 e and 8.9 Å³; the perfect host's Hf +2.77 e and 9.8 Å³; the perfect host's O -1.39 e and 12.5 Å³", "elastic_dipole_eV": {"HSE06": [-7.1, 0.5, -0.6, -0.7, 1.0, 3.6], "DD-r²SCAN": [-8.5, 0.5, -3.2, -0.7, 1.4, 3.8], "r²SCAN": [-7.4, 0.9, -2.3, -0.6, 1.2, 3.6]}, "relaxation_volume_Å3": {"HSE06": -2.5, "DD-r²SCAN": -4.5, "r²SCAN": -3.7}, "relaxation_volume_with_the_Fermi_level_at_the_conduction_band_Å3": {"HSE06": -2.4, "DD-r²SCAN": -2.0, "r²SCAN": -2.0}, "slopes_of_the_formation_energy": {"meV_per_%_of_biaxial_strain": {"(0 0 1)": {"HSE06": 64, "DD-r²SCAN": 54, "r²SCAN": 47}}, "meV_per_%_of_strain_under_uniaxial_stress": {"[1 0 0]": {"HSE06": 77, "DD-r²SCAN": 92, "r²SCAN": 82}}}}, {"charge": 0, "net_spin_μB": 0, "structure_in_HSE06": {"point_group_within_0.1_Å": "1", "in_words": "One Ta has 1 H at 1.73 Å and 7 O at 1.96 to 2.29 Å, and lies on a site of Hf, which in the perfect crystal has 7 neighbours at a mean 2.15 Å. One H lies between the sites, with 1 Ta at 1.73 Å and 1 Hf at 2.36 Å. The host's other largest moves are O by 0.32 Å.", "nearest_atoms_Å": ["Ta -0.36 -0.03 0.79", "H 0.36 0.03 -0.79", "O 1.24 1.04 1.13", "O 0.63 -1.73 0.37", "O -1.16 1.47 -0.47", "O 0.31 -0.66 2.71", "O -1.96 -1.12 1.81", "O -1.62 -1.08 -0.72", "O -1.49 1.50 2.06", "Hf 0.03 -2.13 -1.67"]}, "Bader_charges_and_volumes_in_HSE06": "Ta +2.92 e and 9.1 Å³; H -0.39 e and 5.4 Å³", "elastic_dipole_eV": {"HSE06": [-1.4, -1.1, -4.7, -1.9, -0.1, -0.9], "DD-r²SCAN": [-1.1, -1.3, -3.9, -1.7, 0.1, -0.9], "r²SCAN": [-0.8, -1.2, -3.5, -1.9, -0.2, -0.9]}, "relaxation_volume_Å3": {"HSE06": -2.2, "DD-r²SCAN": -2.1, "r²SCAN": -1.8}, "slopes_of_the_formation_energy": {"meV_per_%_of_biaxial_strain": {"(0 0 1)": {"HSE06": -19, "DD-r²SCAN": -12, "r²SCAN": -14}}, "meV_per_%_of_strain_under_uniaxial_stress": {"[1 0 0]": {"HSE06": 3, "DD-r²SCAN": 4, "r²SCAN": -1}}}}, {"charge": -1, "net_spin_μB": 1, "structure_in_HSE06": {"point_group_within_0.04_Å": "1", "in_words": "One Ta has 1 H at 1.80 Å and 7 O at 2.07 to 2.30 Å, and lies on a site of Hf, which in the perfect crystal has 7 neighbours at a mean 2.15 Å. One H lies between the sites, with 1 Ta at 1.80 Å and 1 Hf at 2.17 Å. The host's other largest moves are O by 0.33 Å. The largest moments, in μB, are 0.73 on Ta.", "nearest_atoms_Å": ["Ta -0.34 0.02 0.82", "H 0.35 0.00 -0.84", "O 1.38 1.12 1.18", "O 0.74 -1.71 0.39", "O -1.06 1.58 -0.49", "O 0.36 -0.59 2.75", "Hf 0.13 -2.02 -1.59", "O -1.62 -1.05 -0.69", "O -1.95 -1.09 1.91", "O -1.43 1.58 2.12"]}, "Bader_charges_and_volumes_in_HSE06": "Ta +2.53 e and 10.5 Å³; H -0.46 e and 5.7 Å³", "elastic_dipole_eV": {"HSE06": [4.9, 0.8, -3.4, -2.5, -2.3, -0.6], "DD-r²SCAN": [5.9, 0.8, -0.9, -2.4, -2.3, -0.6], "r²SCAN": [5.4, 0.7, -1.2, -2.4, -2.5, -0.5]}, "relaxation_volume_Å3": {"HSE06": 0.7, "DD-r²SCAN": 2.1, "r²SCAN": 1.9}, "relaxation_volume_with_the_Fermi_level_at_the_conduction_band_Å3": {"HSE06": 0.6, "DD-r²SCAN": 0.8, "r²SCAN": 1.0}, "slopes_of_the_formation_energy": {"meV_per_%_of_biaxial_strain": {"(0 0 1)": {"HSE06": -96, "DD-r²SCAN": -83, "r²SCAN": -80}}, "meV_per_%_of_strain_under_uniaxial_stress": {"[1 0 0]": {"HSE06": -61, "DD-r²SCAN": -68, "r²SCAN": -66}}}}], "levels": [{"transition": "(+2/0)", "above_the_valence_band_eV": {"HSE06": 3.66, "DD-r²SCAN": 4.1, "r²SCAN": 2.85}, "growth_of_its_distance_from_the_valence_band_meV_per_GPa": {"HSE06": 1, "DD-r²SCAN": 7, "r²SCAN": 6}, "growth_of_its_distance_from_the_conduction_band_meV_per_GPa": {"HSE06": -1, "DD-r²SCAN": 0, "r²SCAN": -1}}, {"transition": "(0/-1)", "above_the_valence_band_eV": {"HSE06": 4.98, "DD-r²SCAN": 5.44, "r²SCAN": 4.25}, "growth_of_its_distance_from_the_valence_band_meV_per_GPa": {"HSE06": 18, "DD-r²SCAN": 26, "r²SCAN": 23}, "growth_of_its_distance_from_the_conduction_band_meV_per_GPa": {"HSE06": -18, "DD-r²SCAN": -18, "r²SCAN": -17}}], "agreement_of_the_methods": "Each of the defect's volumes and slopes has 3 methods. Of the 13 that aren't close to zero, they agree on every sign, and their range is a median 27% of the largest size. They agree on the order of the charges' volumes.", "series_in_HSE06": {"hydrostatic_pressure": {"volume_change_%": [-1.5, 0.0, 1.5], "pressure_GPa": [3.05, 0.0, -3.16], "band_gap_eV": [5.732, 5.718, 5.723], "charge_+2": {"change_in_formation_energy_meV": [-69, 0, 29], "the_same_at_the_conduction_band_meV": [-42, 0, 38], "mean_distance_from_H_to_its_1_nearest_O_Å": [0.973, 0.974, 0.975], "mean_distance_from_Ta_to_its_5_nearest_O_Å": [2.012, 2.014, 2.016]}, "charge_0": {"change_in_formation_energy_meV": [-39, 0, 44], "mean_distance_from_Ta_to_its_1_nearest_H_Å": [1.732, 1.732, 1.732], "mean_distance_from_H_to_its_1_nearest_Ta_Å": [1.732, 1.732, 1.732]}, "charge_-1": {"change_in_formation_energy_meV": [28, 0, -2], "mean_distance_from_Ta_to_its_1_nearest_H_Å": [1.797, 1.802, 1.806], "mean_distance_from_H_to_its_1_nearest_Ta_Å": [1.797, 1.802, 1.806]}, "(+2/0)_above_the_valence_band_eV": [3.676, 3.661, 3.668], "(0/-1)_above_the_valence_band_eV": [5.049, 4.982, 4.935]}, "biaxial_strain_on_(0 0 1)": {"strain_%": [-2.0, -1.0, 0.0, 1.0, 2.0], "stress_GPa": [-8.91, -4.41, 0.0, 4.24, 8.28], "volume_change_per_unit_strain": 1.08, "band_gap_eV": [5.882, 5.782, 5.718, 5.67, 5.63], "rise_of_the_valence_top_beyond_its_mean_slope_meV": [-37, -8, 0, -7, -28], "charge_+2": {"change_in_formation_energy_meV": [-192, -79, 0, 50, 72], "the_same_at_the_conduction_band_meV": [135, 49, 0, -47, -104], "mean_distance_from_H_to_its_1_nearest_O_Å": [0.977, 0.975, 0.974, 0.973, 0.973], "mean_distance_from_Ta_to_its_5_nearest_O_Å": [1.998, 2.006, 2.014, 2.021, 2.027]}, "charge_0": {"change_in_formation_energy_meV": [50, 21, 0, -18, -36], "mean_distance_from_Ta_to_its_1_nearest_H_Å": [1.754, 1.741, 1.732, 1.727, 1.723], "mean_distance_from_H_to_its_1_nearest_Ta_Å": [1.754, 1.741, 1.732, 1.727, 1.723]}, "charge_-1": {"change_in_formation_energy_meV": [223, 102, 0, -91, -175], "mean_distance_from_Ta_to_its_1_nearest_H_Å": [1.826, 1.813, 1.802, 1.794, 1.787], "mean_distance_from_H_to_its_1_nearest_Ta_Å": [1.826, 1.813, 1.802, 1.794, 1.787]}, "(+2/0)_above_the_valence_band_eV": [3.782, 3.71, 3.661, 3.627, 3.606], "(0/-1)_above_the_valence_band_eV": [5.154, 5.063, 4.982, 4.909, 4.843]}, "uniaxial_stress_along_[1 0 0]": {"strain_%": [-1.0, 0.0, 1.0], "stress_GPa": [-2.48, 0.0, 2.59], "volume_change_per_unit_strain": 0.49, "band_gap_eV": [5.737, 5.718, 5.7], "charge_+2": {"change_in_formation_energy_meV": [-78, 0, 71], "the_same_at_the_conduction_band_meV": [-41, 0, 34], "mean_distance_from_H_to_its_1_nearest_O_Å": [0.973, 0.974, 0.975], "mean_distance_from_Ta_to_its_5_nearest_O_Å": [2.013, 2.014, 2.016]}, "charge_0": {"change_in_formation_energy_meV": [-4, 0, 2], "mean_distance_from_Ta_to_its_1_nearest_H_Å": [1.726, 1.732, 1.737], "mean_distance_from_H_to_its_1_nearest_Ta_Å": [1.726, 1.732, 1.737]}, "charge_-1": {"change_in_formation_energy_meV": [60, 0, -63], "mean_distance_from_Ta_to_its_1_nearest_H_Å": [1.791, 1.802, 1.812], "mean_distance_from_H_to_its_1_nearest_Ta_Å": [1.791, 1.802, 1.812]}, "(+2/0)_above_the_valence_band_eV": [3.698, 3.661, 3.626], "(0/-1)_above_the_valence_band_eV": [5.045, 4.982, 4.916]}}, "run_times": ["HSE06 relaxation and search for lower states of the perfect supercell, in the DFT code (144 atoms): 42 s on one H200.", "HSE06 relaxation and search for lower states, in the DFT code, 3 runs (145 atoms): 40 to 47 s each on one H100.", "HSE06 relaxations and searches for lower states under strain of the perfect supercell, in the DFT code, 2 runs (144 atoms): 76 to 92 s each on one H200.", "HSE06 relaxations and searches for lower states under strain of the perfect supercell, in the DFT code (144 atoms): 138 s on one H100.", "HSE06 relaxations and searches for lower states under strain, in the DFT code, 3 runs (145 atoms): 279 to 303 s each on one H100.", "DD-r²SCAN relaxation and search for lower states of the perfect supercell, in the DFT code (144 atoms): 56 s on one H200.", "DD-r²SCAN relaxation and search for lower states, in the DFT code, 3 runs (145 atoms): 58 to 77 s each on one H100.", "r²SCAN relaxation and search for lower states of the perfect supercell, in the DFT code (144 atoms): 178 s on 16 vCPUs (AMD EPYC).", "r²SCAN relaxation and search for lower states, in the DFT code, 3 runs (145 atoms): 262 to 294 s each on 16 vCPUs (AMD EPYC 9755, Intel Xeon 6975P-C)."]}